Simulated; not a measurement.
{"series": "Wet etching by F⁻, with 3 further water molecules: Si–H, with H or NH₂ on the centre", "what_changes": "the number of NH₂ groups on the centre", "about": "These values are gathered from the members' own records, and the series may have further members that aren't given here. A pair of members is compared in the methods that have both. The methods disagree on it if two put it in opposite orders, each by more than any stated margin, and it's otherwise too close to tell if one is within that margin. Signs are counted likewise. A percentage is null where the mean size is within the margin. Agreement between methods doesn't show that they're right.", "quantities": [{"quantity": "the free-energy barrier at 25 °C, in kJ/mol, as the largest rise from the separate reactants, their complex or an intermediate", "methods_and_checks": ["Each cluster is a free molecule, whose name gives the bond that breaks after a dash, or as atoms 1 and 2 of its SMILES, and one step's rate isn't a film's etch rate. The functionals' values are def2-TZVPD single points by PySCF 2.15.1, in SMD water unless another continuum is named, on B3LYP-D4's structures, which a learned potential proposed, and with B3LYP-D4's vibrations. Any CCSD(T) is Psi4 1.11's DLPNO, with MP2's correction to the basis limit and ωB97M-V's solvation. The separate reactants are the cluster alone, and the etchant with its waters, each at 1 mol/L but for water, which is pure. Every method's barrier is along the path whose top is the lowest found by ωB97M-V, though it may start from a minimum beside that path, and every method's highest free energy is on that same path, which needn't be the lowest by the other methods. These calculations missed their check against measurements. ωB97M-V's barriers are 13 kJ/mol (17%) off on average for molecules in water, and order 49 of 53 clearly different pairs rightly, but its differences are about as far off as the measured ones are large. Against films' etch rates it's 27 kJ/mol (30%) off for Si, Ge and their compounds, and 44 (54%) too low for metals' oxides. It orders only 24 of 35 clear pairs of films rightly, and wrongly makes nitride faster than silica in dilute HF, and Ge slower than Si in H₂O₂."], "members": [{"member": "SiH₃–H", "note": "Associative.", "ωB97M-V": 108.2, "PBE0-D3(BJ)": 100.2, "r²SCAN-D4": 90.8, "LC-ωPBE-D3(BJ)": 112.1, "CCSD(T)": 115.3, "ωB97M-V in C-PCM": 101.9}, {"member": "SiH₂(NH₂)–H", "note": "Associative.", "ωB97M-V": 64.5, "PBE0-D3(BJ)": 65.1, "r²SCAN-D4": 55.2, "LC-ωPBE-D3(BJ)": 70.8, "CCSD(T)": 74.9, "ωB97M-V in C-PCM": 62.6}, {"member": "SiH(NH₂)₂–H", "note": "Associative.", "ωB97M-V": 88.9, "PBE0-D3(BJ)": 79.6, "r²SCAN-D4": 70.2, "LC-ωPBE-D3(BJ)": 87.2, "CCSD(T)": 95.0, "ωB97M-V in C-PCM": 82.9}], "agreement": {"margin": 4.0, "all methods": {"on_each_member's_sign": {"agree": 3, "disagree": 0}, "on_each_pair's_order": {"agree": 3, "disagree": 0}}, "PBE0-D3(BJ) against ωB97M-V": {"on_each_member's_sign": {"agree": 3, "disagree": 0}, "on_each_pair's_order": {"agree": 3, "disagree": 0}, "mean_difference": -5.57, "mean_absolute_difference_as_percent_of_the_mean_size": 6.8, "mean_absolute_difference_in_changes_between_members_as_percent_of_their_mean_size": 22.7}, "r²SCAN-D4 against ωB97M-V": {"on_each_member's_sign": {"agree": 3, "disagree": 0}, "on_each_pair's_order": {"agree": 3, "disagree": 0}, "mean_difference": -15.1, "mean_absolute_difference_as_percent_of_the_mean_size": 17.4, "mean_absolute_difference_in_changes_between_members_as_percent_of_their_mean_size": 21.5}, "LC-ωPBE-D3(BJ) against ωB97M-V": {"on_each_member's_sign": {"agree": 3, "disagree": 0}, "on_each_pair's_order": {"agree": 3, "disagree": 0}, "mean_difference": 2.83, "mean_absolute_difference_as_percent_of_the_mean_size": 4.5, "mean_absolute_difference_in_changes_between_members_as_percent_of_their_mean_size": 18.3}, "CCSD(T) against ωB97M-V": {"on_each_member's_sign": {"agree": 3, "disagree": 0}, "on_each_pair's_order": {"agree": 3, "disagree": 0}, "mean_difference": 7.87, "mean_absolute_difference_as_percent_of_the_mean_size": 9.0, "mean_absolute_difference_in_changes_between_members_as_percent_of_their_mean_size": 9.8}, "ωB97M-V in C-PCM against ωB97M-V": {"on_each_member's_sign": {"agree": 3, "disagree": 0}, "on_each_pair's_order": {"agree": 3, "disagree": 0}, "mean_difference": -4.73, "mean_absolute_difference_as_percent_of_the_mean_size": 5.4, "mean_absolute_difference_in_changes_between_members_as_percent_of_their_mean_size": 10.1}}}, {"quantity": "the path's highest free energy above the separate reactants at 25 °C, in kJ/mol", "methods_and_checks": ["Each cluster is a free molecule, whose name gives the bond that breaks after a dash, or as atoms 1 and 2 of its SMILES, and one step's rate isn't a film's etch rate. The functionals' values are def2-TZVPD single points by PySCF 2.15.1, in SMD water unless another continuum is named, on B3LYP-D4's structures, which a learned potential proposed, and with B3LYP-D4's vibrations. Any CCSD(T) is Psi4 1.11's DLPNO, with MP2's correction to the basis limit and ωB97M-V's solvation. The separate reactants are the cluster alone, and the etchant with its waters, each at 1 mol/L but for water, which is pure. Every method's barrier is along the path whose top is the lowest found by ωB97M-V, though it may start from a minimum beside that path, and every method's highest free energy is on that same path, which needn't be the lowest by the other methods. These calculations missed their check against measurements. ωB97M-V's barriers are 13 kJ/mol (17%) off on average for molecules in water, and order 49 of 53 clearly different pairs rightly, but its differences are about as far off as the measured ones are large. Against films' etch rates it's 27 kJ/mol (30%) off for Si, Ge and their compounds, and 44 (54%) too low for metals' oxides. It orders only 24 of 35 clear pairs of films rightly, and wrongly makes nitride faster than silica in dilute HF, and Ge slower than Si in H₂O₂."], "members": [{"member": "SiH₃–H", "ωB97M-V": 108.2, "PBE0-D3(BJ)": 100.2, "r²SCAN-D4": 90.8, "LC-ωPBE-D3(BJ)": 112.1, "CCSD(T)": 115.3, "ωB97M-V in C-PCM": 101.9}, {"member": "SiH₂(NH₂)–H", "ωB97M-V": 64.5, "PBE0-D3(BJ)": 65.1, "r²SCAN-D4": 55.2, "LC-ωPBE-D3(BJ)": 70.8, "CCSD(T)": 74.9, "ωB97M-V in C-PCM": 62.6}, {"member": "SiH(NH₂)₂–H", "ωB97M-V": 88.9, "PBE0-D3(BJ)": 79.6, "r²SCAN-D4": 70.2, "LC-ωPBE-D3(BJ)": 87.2, "CCSD(T)": 95.0, "ωB97M-V in C-PCM": 82.9}], "agreement": {"margin": 4.0, "all methods": {"on_each_member's_sign": {"agree": 3, "disagree": 0}, "on_each_pair's_order": {"agree": 3, "disagree": 0}}, "PBE0-D3(BJ) against ωB97M-V": {"on_each_member's_sign": {"agree": 3, "disagree": 0}, "on_each_pair's_order": {"agree": 3, "disagree": 0}, "mean_difference": -5.57, "mean_absolute_difference_as_percent_of_the_mean_size": 6.8, "mean_absolute_difference_in_changes_between_members_as_percent_of_their_mean_size": 22.7}, "r²SCAN-D4 against ωB97M-V": {"on_each_member's_sign": {"agree": 3, "disagree": 0}, "on_each_pair's_order": {"agree": 3, "disagree": 0}, "mean_difference": -15.1, "mean_absolute_difference_as_percent_of_the_mean_size": 17.4, "mean_absolute_difference_in_changes_between_members_as_percent_of_their_mean_size": 21.5}, "LC-ωPBE-D3(BJ) against ωB97M-V": {"on_each_member's_sign": {"agree": 3, "disagree": 0}, "on_each_pair's_order": {"agree": 3, "disagree": 0}, "mean_difference": 2.83, "mean_absolute_difference_as_percent_of_the_mean_size": 4.5, "mean_absolute_difference_in_changes_between_members_as_percent_of_their_mean_size": 18.3}, "CCSD(T) against ωB97M-V": {"on_each_member's_sign": {"agree": 3, "disagree": 0}, "on_each_pair's_order": {"agree": 3, "disagree": 0}, "mean_difference": 7.87, "mean_absolute_difference_as_percent_of_the_mean_size": 9.0, "mean_absolute_difference_in_changes_between_members_as_percent_of_their_mean_size": 9.8}, "ωB97M-V in C-PCM against ωB97M-V": {"on_each_member's_sign": {"agree": 3, "disagree": 0}, "on_each_pair's_order": {"agree": 3, "disagree": 0}, "mean_difference": -4.73, "mean_absolute_difference_as_percent_of_the_mean_size": 5.4, "mean_absolute_difference_in_changes_between_members_as_percent_of_their_mean_size": 10.1}}}]}